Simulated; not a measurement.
{"formula": "K2MnP2S7", "space_group": "P-1", "property": "magnetic ground state among collinear orders", "method": {"name": "r²SCAN+rVV10", "program": "dft", "known_error": "On insulators without a U in our tests, it told rightly whether a magnet has a net moment or is an antiferromagnet in 124 of 135, missed measured ordered moments by 0.4 μB on average, and gave an order to 9 of 22 that really have none. Its competing phases and elements may have used any of our builds. Put on one zero, their energies agreed within 0.13 meV per atom in nine of ten, but about one magnetic run in fifty ended in another state."}, "notes": ["The moments are spins alone, and a site's is that within a sphere whose radius is about 0.4 of its atom's shortest bond.", "A label such as S3 counts that element's sites, in the structure's order.", "Without a U, the gap in r²SCAN+rVV10 of a compound with moments on an open d shell can be several times too narrow."], "caution": "Some of these results are doubtful; see the notes after them.", "values": {"magnetic_order": "antiferromagnetic", "kind_of_order_is_decided_in_this_method": true, "net_moment_μB_per_formula_unit": 0.0, "site_moments_μB": {"Mn": [3.64, -3.64], "S3": [0.04, -0.04], "S5": [0.05, -0.05], "S6": [0.03, -0.03]}, "list_of_orders": [{"order": "the ground state's order (spins opposed in all of the Mn–Mn pairs at 3.90 Å, none at 6.55 Å, none at 6.98 Å and none at 8.38 Å)", "energy_meV_per_magnetic_atom": -6.2}, {"order": "spins opposed in all of the Mn–Mn pairs at 3.90 Å, none at 6.55 Å, all at 6.98 Å and none at 8.38 Å", "energy_meV_per_magnetic_atom": -6.0}, {"order": "spins opposed in all of the Mn–Mn pairs at 3.90 Å, none at 6.55 Å, all at 6.98 Å and all at 8.38 Å", "energy_meV_per_magnetic_atom": -5.5}, {"order": "spins opposed in all of the Mn–Mn pairs at 3.90 Å, none at 6.55 Å, none at 6.98 Å and all at 8.38 Å", "energy_meV_per_magnetic_atom": -5.2}, {"order": "parallel spins", "energy_meV_per_magnetic_atom": 0}]}, "structure": {"cell": {"a": 8.384, "b": 8.765, "c": 8.853, "alpha": 72.6, "beta": 73.62, "gamma": 74.24}, "sites": [["K", "2i", 0.1579, 0.0498, 0.1161], ["K", "2i", 0.1626, 0.619, 0.5374], ["Mn", "2i", 0.4911, 0.325, 0.1974], ["P", "2i", 0.1881, 0.6053, 0.1097], ["P", "2i", 0.4419, 0.9427, 0.4361], ["S", "2i", -0.0213, 0.7323, 0.2231], ["S", "2i", 0.1901, 0.9977, 0.4944], ["S", "2i", 0.2033, 0.3582, 0.2023], ["S", "2i", 0.2137, 0.6791, 0.8625], ["S", "2i", 0.4152, 0.6221, 0.1491], ["S", "2i", 0.4603, 0.2996, 0.497], ["S", "2i", 0.4608, 0.9582, 0.8044]], "relaxed_in": "r²SCAN+rVV10", "starting_structure": "a guess, made by putting other elements into another crystal's structure, and relaxing or resizing it with learned potentials"}, "ground_state": {"method": "r²SCAN+rVV10", "program": "dft", "energy_above_hull_meV_per_atom": 0}, "notes_on_the_results": {"notes": ["By their coarse meshes of k-points, the list's energies can be several meV off.", "Spins are opposed in all of the Mn–Mn pairs at 3.90 Å. The spins form (001) layers 3.2 to 5.0 Å apart, two up and two down.", "This is the lowest state found from 16 collinear starts. The list's distances and energies, per Mn, are from rougher runs with fewer k-points, on the structure relaxed from parallel spins. With the full k-points, and relaxed only where that promised a gain, this state lies 6.2 meV per Mn below parallel spins. Relaxing this order promised next to no gain, so its structure is the one to which the parallel start relaxed. The list leaves out further states, from +0.1 up."]}}